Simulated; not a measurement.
{"formula": "SrNi4Si6", "space_group": "I-42m", "property": "Bader charges", "method": {"name": "r²SCAN, with Bader's analysis of the density", "program": "our DFT code", "known_error": "In our tests on over 100 crystals, our DFT code's and VASP's mean charges of an element differed by 0.01 e in the median, and by about 0.3 e at most, in perchlorates, where our DFT code's match a calculation with all the electrons."}, "notes": ["Sites are numbered by element in the order of the structure's list, and are given only where an element's atoms differ by 0.05 e or more.", "A Bader charge is not an oxidation state: in a salt it's usually smaller, and in an alloy it also counts how the atoms share the space.", "Our own script averages the atoms' charges, and gives any maximum of the density on a bond between two like atoms of a non-metal or metalloid to those atoms.", "Electrons between the atoms, as in an electride, count as an atom's unless the density has a maximum there."], "structure": {"cell": {"a": 6.16, "c": 8.408}, "sites": [["Sr", "2a", 0, 0, 0], ["Ni", "8i", 0.1589, 0.1589, 0.396], ["Si", "4c", 0, 0.5, 0], ["Si", "8i", 0.1986, 0.1986, 0.6779]], "relaxed_in": "r²SCAN", "starting_structure": "a guess, made by putting other elements into a known structure and scaling its cell"}, "values": {"mean_charges_e": {"Sr": 1.27, "Ni": -0.55, "Si": 0.15}, "charges_of_unlike_sites_e": {"Si1": -0.09, "Si2": 0.28}, "mean_basin_volumes_Å3": {"Sr": 15.4, "Ni": 13.0, "Si": 15.3}}, "ground_state": {"method": "r²SCAN", "program": "our DFT code", "energy_above_hull_meV_per_atom": 173, "magnetic_order": "none"}, "run_times": {"this_property": ["Our DFT code, r²SCAN single point with Bader charges (11 atoms, 8×8×8 k-mesh): 31 s on 4 vCPUs (AMD EPYC)."]}}